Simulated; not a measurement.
{"formula": "ScNi4Ga", "space_group": "Cmmm", "property": "Bader charges", "method": {"name": "r²SCAN, with Bader's analysis of the density", "program": "our DFT code", "known_error": "In our tests on over 100 crystals, our DFT code's and VASP's mean charges of an element differed by 0.01 e in the median, and by about 0.3 e at most, in perchlorates, where our DFT code's match a calculation with all the electrons."}, "notes": ["Sites are numbered by element in the order of the structure's list, and are given only where an element's atoms differ by 0.05 e or more.", "A Bader charge is not an oxidation state: in a salt it's usually smaller, and in an alloy it also counts how the atoms share the space.", "Our own script averages the atoms' charges, and gives any maximum of the density on a bond between two like atoms of a non-metal or metalloid to those atoms.", "Electrons between the atoms, as in an electride, count as an atom's unless the density has a maximum there."], "caution": "The crystal's structure or ground state is in some doubt; see the notes after the results.", "structure": {"cell": {"a": 4.797, "b": 8.172, "c": 3.98}, "sites": [["Sc", "2a", 0, 0, 0], ["Ni", "4f", 0.25, 0.25, 0.5], ["Ni", "4i", 0, 0.3289, 0], ["Ga", "2c", 0.5, 0, 0.5]], "relaxed_in": "r²SCAN", "starting_structure": "a guess, made by putting other elements into another crystal's structure, and relaxing or resizing it with learned potentials"}, "values": {"mean_charges_e": {"Sc": 1.65, "Ni": -0.44, "Ga": 0.11}, "charges_of_unlike_sites_e": {"Ni1": -0.41, "Ni2": -0.47}, "mean_basin_volumes_Å3": {"Sc": 11.0, "Ni": 13.4, "Ga": 13.5}}, "ground_state": {"method": "r²SCAN", "program": "our DFT code", "energy_above_hull_meV_per_atom": 0, "magnetic_order": "none"}, "notes_on_the_results": {"notes": ["The remaining notes are on the crystal's structure and ground state.", "Learned potentials relaxed some other structures of this formula and put them higher, and DFT didn't calculate them, so one may still be lower."]}, "run_times": {"this_property": ["Our DFT code, r²SCAN single point with Bader charges (6 atoms, 1,152 k-points): 25 s on 4 vCPUs (AMD EPYC)."]}}